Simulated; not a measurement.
{"formula": "BaNi6B4", "space_group": "P-3m1", "property": "plasma frequency and Fermi velocity", "method": {"name": "r²SCAN", "program": "The DFT code and BoltzTraP2 26.3.1", "known_error": "In our tests on 28 metals, its plasma frequencies missed the measured ones by 13% in the median and were mostly too high, most of all in the magnets Fe and FeSn, at 1.7 and 2.6 times the measured."}, "notes": ["BoltzTraP2 interpolated the bands from 202 irreducible k-points. The sums over the Fermi surface are at 300 K, without spin–orbit coupling. The plasma frequency is Drude's, unscreened. All electrons are taken to have one mean free path λ, which isn't calculated. Correlations that make electrons heavier are left out."], "structure": {"cell": {"a": 5.73, "c": 4.761}, "sites": [["Ba", "1a", 0, 0, 0], ["Ni", "6i", 0.4767, 0.5233, 0.2536], ["B", "2d", "1/3", "2/3", 0.5708], ["B", "2d", "1/3", "2/3", 0.932]], "relaxed_in": "r²SCAN", "starting_structure": "a guess, made by putting other elements into another crystal's structure, and relaxing or resizing it with learned potentials"}, "values": {"plasma_frequency_eV": 3.14, "rms_fermi_velocity_1e5_m_per_s": 3.07, "resistivity_times_mean_free_path_1e-16_ohm_m2": 15.9, "lowest_plasma_frequency_eV": 3.07, "highest_plasma_frequency_eV": 3.27, "resistivity_times_mean_free_path_along_best_axis_1e-16_ohm_m2": 15.0, "resistivity_times_mean_free_path_along_worst_axis_1e-16_ohm_m2": 16.3}, "ground_state": {"method": "r²SCAN", "program": "dft", "energy_above_hull_meV_per_atom": 59, "magnetic_order": "none"}, "notes_on_the_results": {"notes": ["The plasma frequency is 3.07 eV in the ab plane and 3.27 along c, with a root mean square of 3.14. On their own k-mesh, these sums have 0.49 states per eV and atom at the Fermi level.", "The resistivity times λ is 16.3 × 10⁻¹⁶ Ω m² in the ab plane and 15.0 along c, with a harmonic mean of 15.9."]}, "run_times": {"this_property": ["r²SCAN single point with band energies (11 atoms, 384 k-points, bands at 80 k-points): 18 s on 4 vCPUs (AMD EPYC).", "r²SCAN single point with band energies, 2 runs (11 atoms, 384 k-points): 10 s (bands at 202 k-points) and 19 s (bands at 320 k-points) on 16 vCPUs (AMD EPYC).", "BoltzTraP2, band interpolation and Boltzmann transport, 2 runs (11 atoms, 7 bands): 6 s (80 irreducible k-points) and 6 s (202 irreducible k-points) on 4 vCPUs (AMD EPYC).", "Together these used 9.7 vCPU-minutes."]}}